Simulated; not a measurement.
{"series": "Selective deposition: MoO₂Cl₂ [dichlorodioxomolybdenum] on a layer of SiMe₂Cl₂ [dichlorodimethylsilane] on each surface", "what_changes": "the surface", "about": "These values are gathered from the members' own records, and the series may have further members that aren't given here. A pair of members is compared in the methods that have both. The methods disagree on it if two put it in opposite orders, each by more than any stated margin, and it's otherwise too close to tell if one is within that margin. Signs are counted likewise. A percentage is null where the mean size is within the margin. Agreement between methods doesn't show that they're right.", "quantities": [{"quantity": "the whole precursor's adsorption energy on the full layer, in eV", "methods_and_checks": ["Plane-wave PAW DFT on slabs in the DFT code. Learned potentials proposed the structures, r²SCAN+rVV10 converged them, and any other method is a single point on those. Energies have no zero-point terms. Each member has the fastest of its searched reactions, by transition-state theory at 250 °C and 10 Pa, so the sort can change along the series. A product can fall back until its by-product leaves, or until a further step uses it up, which is assumed to take a second. An H atom that splits off an arriving molecule on a metal is assumed not to return. The layer is one packing in a small periodic cell, on an ideal slab, and a missing molecule repeats in every cell. A real layer has a range of gaps, and boundaries and dirt, and can spread aside to make room. A co-reactant can also change it, as by hydrolysing a silane's remaining ligands. So these numbers don't say whether a real film grows. No barrier in a layer has been checked against a measurement. Forty cases on layers were searched again, from another seed and with twice the effort. In r²SCAN+rVV10, 76 bound states moved by 0.06 eV on average (5% of the binding), and three were lower by 0.2 to 0.9 eV. 126 reactions' tops moved by 0.15 eV (13% of their mean distance from the gas's level): 12 were lower by 0.2 to 1.3 eV, and 14 higher by 0.2 to 1.0. So the fastest rate at 250 °C moved over a hundredfold on 17 of 75 faces. Both searches share their potentials and their rules for sites, and can miss the same path. These are calculated steps on ideal slabs, and no forecast of whether or where a film grows, even where the methods agree. A rule that we built on such steps called 22 of 50 published cases of selective deposition rightly (44%), where always saying “no selectivity” gets 25."], "members": [{"member": "amorphous Al₂O₃ with 7.2 OH per nm²", "r²SCAN+rVV10": -0.44, "rev-vdW-DF2": -0.38, "optB88-vdW": -0.54, "HSE06-D3(BJ)": -0.54, "ωB97M-V": -0.47}, {"member": "amorphous SiO₂ with 4.1 OH per nm²", "r²SCAN+rVV10": -0.44, "rev-vdW-DF2": -0.37, "optB88-vdW": -0.55, "HSE06-D3(BJ)": -0.57, "ωB97M-V": -0.47}, {"member": "amorphous Si₃N₄ with 4.3 NH₂ and 4.3 NH per nm²", "r²SCAN+rVV10": -0.82, "rev-vdW-DF2": -0.55, "optB88-vdW": -0.77, "HSE06-D3(BJ)": -0.98}, {"member": "bare W(110)", "r²SCAN+rVV10": -3.11, "rev-vdW-DF2": -2.68, "optB88-vdW": -2.67}], "agreement": {"margin": 0.1, "all methods": {"on_each_member's_sign": {"agree": 4, "disagree": 0}, "on_each_pair's_order": {"agree": 5, "disagree": 0, "too_close_to_tell": 1}}, "rev-vdW-DF2 against r²SCAN+rVV10": {"on_each_member's_sign": {"agree": 4, "disagree": 0}, "on_each_pair's_order": {"agree": 5, "disagree": 0, "too_close_to_tell": 1}, "mean_difference": 0.207, "mean_absolute_difference_as_percent_of_the_mean_size": 17.3, "mean_absolute_difference_in_changes_between_members_as_percent_of_their_mean_size": 15.6}, "optB88-vdW against r²SCAN+rVV10": {"on_each_member's_sign": {"agree": 4, "disagree": 0}, "on_each_pair's_order": {"agree": 5, "disagree": 0, "too_close_to_tell": 1}, "mean_difference": 0.07, "mean_absolute_difference_as_percent_of_the_mean_size": 14.6, "mean_absolute_difference_in_changes_between_members_as_percent_of_their_mean_size": 21.5}, "HSE06-D3(BJ) against r²SCAN+rVV10": {"on_each_member's_sign": {"agree": 3, "disagree": 0}, "on_each_pair's_order": {"agree": 2, "disagree": 0, "too_close_to_tell": 1}, "mean_difference": -0.13, "mean_absolute_difference_as_percent_of_the_mean_size": 22.9, "mean_absolute_difference_in_changes_between_members_as_percent_of_their_mean_size": 15.8}, "ωB97M-V against r²SCAN+rVV10": {"on_each_member's_sign": {"agree": 2, "disagree": 0}, "on_each_pair's_order": {"agree": 0, "disagree": 0, "too_close_to_tell": 1}, "mean_difference": -0.03, "mean_absolute_difference_as_percent_of_the_mean_size": 6.8, "mean_absolute_difference_in_changes_between_members_as_percent_of_their_mean_size": null}}}, {"quantity": "the energy of the fastest reaction's top on the full layer, from the reactants, in eV", "methods_and_checks": ["Plane-wave PAW DFT on slabs in the DFT code. Learned potentials proposed the structures, r²SCAN+rVV10 converged them, and any other method is a single point on those. Energies have no zero-point terms. Each member has the fastest of its searched reactions, by transition-state theory at 250 °C and 10 Pa, so the sort can change along the series. A product can fall back until its by-product leaves, or until a further step uses it up, which is assumed to take a second. An H atom that splits off an arriving molecule on a metal is assumed not to return. The layer is one packing in a small periodic cell, on an ideal slab, and a missing molecule repeats in every cell. A real layer has a range of gaps, and boundaries and dirt, and can spread aside to make room. A co-reactant can also change it, as by hydrolysing a silane's remaining ligands. So these numbers don't say whether a real film grows. No barrier in a layer has been checked against a measurement. Forty cases on layers were searched again, from another seed and with twice the effort. In r²SCAN+rVV10, 76 bound states moved by 0.06 eV on average (5% of the binding), and three were lower by 0.2 to 0.9 eV. 126 reactions' tops moved by 0.15 eV (13% of their mean distance from the gas's level): 12 were lower by 0.2 to 1.3 eV, and 14 higher by 0.2 to 1.0. So the fastest rate at 250 °C moved over a hundredfold on 17 of 75 faces. Both searches share their potentials and their rules for sites, and can miss the same path. These are calculated steps on ideal slabs, and no forecast of whether or where a film grows, even where the methods agree. A rule that we built on such steps called 22 of 50 published cases of selective deposition rightly (44%), where always saying “no selectivity” gets 25."], "members": [{"member": "amorphous Al₂O₃ with 7.2 OH per nm²", "note": "O–[C₂H₆ClSi]* + MoO₂Cl₂ → O–MoO₂Cl* + [C₂H₆ClSi]Cl, where the inhibitor's group is in square brackets.", "r²SCAN+rVV10": 1.53, "rev-vdW-DF2": 1.73, "optB88-vdW": 1.55, "HSE06-D3(BJ)": 1.46, "ωB97M-V": 1.47}, {"member": "amorphous SiO₂ with 4.1 OH per nm²", "note": "O–H* + MoO₂Cl₂ → O–MoO₂Cl* + HCl.", "r²SCAN+rVV10": 0.45, "rev-vdW-DF2": 0.57, "optB88-vdW": 0.38, "HSE06-D3(BJ)": 0.42, "ωB97M-V": 0.47}, {"member": "amorphous Si₃N₄ with 4.3 NH₂ and 4.3 NH per nm²", "note": "N–H* + MoO₂Cl₂ → N–MoO₂Cl* + HCl.", "r²SCAN+rVV10": 0.45, "rev-vdW-DF2": 0.67, "optB88-vdW": 0.48, "HSE06-D3(BJ)": 0.32}, {"member": "bare W(110)", "note": "MoO₂Cl₂ → MoO₂Cl* + Cl*. Somewhere on its path inhibitors have moved across the face, with no barrier calculated for that.", "r²SCAN+rVV10": -3.08, "rev-vdW-DF2": -2.63, "optB88-vdW": -2.61}], "agreement": {"margin": 0.1, "all methods": {"on_each_member's_sign": {"agree": 4, "disagree": 0}, "on_each_pair's_order": {"agree": 5, "disagree": 0, "too_close_to_tell": 1}}, "rev-vdW-DF2 against r²SCAN+rVV10": {"on_each_member's_sign": {"agree": 4, "disagree": 0}, "on_each_pair's_order": {"agree": 5, "disagree": 0, "too_close_to_tell": 1}, "mean_difference": 0.248, "mean_absolute_difference_as_percent_of_the_mean_size": 18.0, "mean_absolute_difference_in_changes_between_members_as_percent_of_their_mean_size": 7.3}, "optB88-vdW against r²SCAN+rVV10": {"on_each_member's_sign": {"agree": 4, "disagree": 0}, "on_each_pair's_order": {"agree": 5, "disagree": 0, "too_close_to_tell": 1}, "mean_difference": 0.113, "mean_absolute_difference_as_percent_of_the_mean_size": 10.7, "mean_absolute_difference_in_changes_between_members_as_percent_of_their_mean_size": 11.8}, "HSE06-D3(BJ) against r²SCAN+rVV10": {"on_each_member's_sign": {"agree": 3, "disagree": 0}, "on_each_pair's_order": {"agree": 2, "disagree": 0, "too_close_to_tell": 1}, "mean_difference": -0.0767, "mean_absolute_difference_as_percent_of_the_mean_size": 9.5, "mean_absolute_difference_in_changes_between_members_as_percent_of_their_mean_size": 9.3}, "ωB97M-V against r²SCAN+rVV10": {"on_each_member's_sign": {"agree": 2, "disagree": 0}, "on_each_pair's_order": {"agree": 1, "disagree": 0}, "mean_difference": -0.02, "mean_absolute_difference_as_percent_of_the_mean_size": 4.0, "mean_absolute_difference_in_changes_between_members_as_percent_of_their_mean_size": 7.4}}}, {"quantity": "the whole precursor's adsorption energy on the layer with one molecule missing, in eV", "methods_and_checks": ["Plane-wave PAW DFT on slabs in the DFT code. Learned potentials proposed the structures, r²SCAN+rVV10 converged them, and any other method is a single point on those. Energies have no zero-point terms. Each member has the fastest of its searched reactions, by transition-state theory at 250 °C and 10 Pa, so the sort can change along the series. A product can fall back until its by-product leaves, or until a further step uses it up, which is assumed to take a second. An H atom that splits off an arriving molecule on a metal is assumed not to return. The layer is one packing in a small periodic cell, on an ideal slab, and a missing molecule repeats in every cell. A real layer has a range of gaps, and boundaries and dirt, and can spread aside to make room. A co-reactant can also change it, as by hydrolysing a silane's remaining ligands. So these numbers don't say whether a real film grows. No barrier in a layer has been checked against a measurement. Forty cases on layers were searched again, from another seed and with twice the effort. In r²SCAN+rVV10, 76 bound states moved by 0.06 eV on average (5% of the binding), and three were lower by 0.2 to 0.9 eV. 126 reactions' tops moved by 0.15 eV (13% of their mean distance from the gas's level): 12 were lower by 0.2 to 1.3 eV, and 14 higher by 0.2 to 1.0. So the fastest rate at 250 °C moved over a hundredfold on 17 of 75 faces. Both searches share their potentials and their rules for sites, and can miss the same path. These are calculated steps on ideal slabs, and no forecast of whether or where a film grows, even where the methods agree. A rule that we built on such steps called 22 of 50 published cases of selective deposition rightly (44%), where always saying “no selectivity” gets 25."], "members": [{"member": "amorphous Al₂O₃ with 7.2 OH per nm²", "r²SCAN+rVV10": -0.66, "rev-vdW-DF2": -0.54, "optB88-vdW": -0.8, "HSE06-D3(BJ)": -0.84, "ωB97M-V": -0.69}, {"member": "amorphous SiO₂ with 4.1 OH per nm²", "r²SCAN+rVV10": -0.71, "rev-vdW-DF2": -0.51, "optB88-vdW": -0.76, "HSE06-D3(BJ)": -0.81, "ωB97M-V": -0.72}, {"member": "amorphous Si₃N₄ with 4.3 NH₂ and 4.3 NH per nm²", "r²SCAN+rVV10": -1.28, "rev-vdW-DF2": -1.06, "optB88-vdW": -1.26, "HSE06-D3(BJ)": -1.48}, {"member": "bare W(110)", "r²SCAN+rVV10": -5.02, "rev-vdW-DF2": -4.4, "optB88-vdW": -4.39}], "agreement": {"margin": 0.1, "all methods": {"on_each_member's_sign": {"agree": 4, "disagree": 0}, "on_each_pair's_order": {"agree": 5, "disagree": 0, "too_close_to_tell": 1}}, "rev-vdW-DF2 against r²SCAN+rVV10": {"on_each_member's_sign": {"agree": 4, "disagree": 0}, "on_each_pair's_order": {"agree": 5, "disagree": 0, "too_close_to_tell": 1}, "mean_difference": 0.29, "mean_absolute_difference_as_percent_of_the_mean_size": 15.1, "mean_absolute_difference_in_changes_between_members_as_percent_of_their_mean_size": 11.1}, "optB88-vdW against r²SCAN+rVV10": {"on_each_member's_sign": {"agree": 4, "disagree": 0}, "on_each_pair's_order": {"agree": 5, "disagree": 0, "too_close_to_tell": 1}, "mean_difference": 0.115, "mean_absolute_difference_as_percent_of_the_mean_size": 11.0, "mean_absolute_difference_in_changes_between_members_as_percent_of_their_mean_size": 17.4}, "HSE06-D3(BJ) against r²SCAN+rVV10": {"on_each_member's_sign": {"agree": 3, "disagree": 0}, "on_each_pair's_order": {"agree": 2, "disagree": 0, "too_close_to_tell": 1}, "mean_difference": -0.16, "mean_absolute_difference_as_percent_of_the_mean_size": 18.1, "mean_absolute_difference_in_changes_between_members_as_percent_of_their_mean_size": 16.1}, "ωB97M-V against r²SCAN+rVV10": {"on_each_member's_sign": {"agree": 2, "disagree": 0}, "on_each_pair's_order": {"agree": 0, "disagree": 0, "too_close_to_tell": 1}, "mean_difference": -0.02, "mean_absolute_difference_as_percent_of_the_mean_size": 2.9, "mean_absolute_difference_in_changes_between_members_as_percent_of_their_mean_size": null}}}, {"quantity": "the energy of the fastest reaction's top on the layer with one molecule missing, from the reactants, in eV", "methods_and_checks": ["Plane-wave PAW DFT on slabs in the DFT code. Learned potentials proposed the structures, r²SCAN+rVV10 converged them, and any other method is a single point on those. Energies have no zero-point terms. Each member has the fastest of its searched reactions, by transition-state theory at 250 °C and 10 Pa, so the sort can change along the series. A product can fall back until its by-product leaves, or until a further step uses it up, which is assumed to take a second. An H atom that splits off an arriving molecule on a metal is assumed not to return. The layer is one packing in a small periodic cell, on an ideal slab, and a missing molecule repeats in every cell. A real layer has a range of gaps, and boundaries and dirt, and can spread aside to make room. A co-reactant can also change it, as by hydrolysing a silane's remaining ligands. So these numbers don't say whether a real film grows. No barrier in a layer has been checked against a measurement. Forty cases on layers were searched again, from another seed and with twice the effort. In r²SCAN+rVV10, 76 bound states moved by 0.06 eV on average (5% of the binding), and three were lower by 0.2 to 0.9 eV. 126 reactions' tops moved by 0.15 eV (13% of their mean distance from the gas's level): 12 were lower by 0.2 to 1.3 eV, and 14 higher by 0.2 to 1.0. So the fastest rate at 250 °C moved over a hundredfold on 17 of 75 faces. Both searches share their potentials and their rules for sites, and can miss the same path. These are calculated steps on ideal slabs, and no forecast of whether or where a film grows, even where the methods agree. A rule that we built on such steps called 22 of 50 published cases of selective deposition rightly (44%), where always saying “no selectivity” gets 25."], "members": [{"member": "amorphous Al₂O₃ with 7.2 OH per nm²", "note": "O–[C₂H₆ClSi]* + MoO₂Cl₂ → O–MoOCl₂(O[C₂H₆ClSi])*, where the inhibitor's group is in square brackets.", "r²SCAN+rVV10": 0.17, "rev-vdW-DF2": 0.36, "optB88-vdW": 0.14, "HSE06-D3(BJ)": 0.18, "ωB97M-V": 0.21}, {"member": "amorphous SiO₂ with 4.1 OH per nm²", "note": "O–H* + MoO₂Cl₂ → O–MoO₂Cl* + HCl.", "r²SCAN+rVV10": 0.22, "rev-vdW-DF2": 0.37, "optB88-vdW": 0.14, "HSE06-D3(BJ)": 0.15, "ωB97M-V": 0.29}, {"member": "amorphous Si₃N₄ with 4.3 NH₂ and 4.3 NH per nm²", "note": "N–H* + MoO₂Cl₂ → N–MoO₂Cl* + HCl. Its top is a constrained structure, and no saddle. Its products apart lie higher still.", "r²SCAN+rVV10": -0.58, "rev-vdW-DF2": -0.4, "optB88-vdW": -0.6, "HSE06-D3(BJ)": -0.8}, {"member": "bare W(110)", "note": "MoO₂Cl₂ → its products* (Mo–O parted). It's taken to have no barrier, which DFT didn't test. Somewhere on its path inhibitors have moved across the face, with no barrier calculated for that."}], "agreement": {"margin": 0.1, "all methods": {"on_each_member's_sign": {"agree": 3, "disagree": 0}, "on_each_pair's_order": {"agree": 2, "disagree": 0, "too_close_to_tell": 1}}, "rev-vdW-DF2 against r²SCAN+rVV10": {"on_each_member's_sign": {"agree": 3, "disagree": 0}, "on_each_pair's_order": {"agree": 2, "disagree": 0, "too_close_to_tell": 1}, "mean_difference": 0.173, "mean_absolute_difference_as_percent_of_the_mean_size": 53.6, "mean_absolute_difference_in_changes_between_members_as_percent_of_their_mean_size": 5.0}, "optB88-vdW against r²SCAN+rVV10": {"on_each_member's_sign": {"agree": 3, "disagree": 0}, "on_each_pair's_order": {"agree": 2, "disagree": 0, "too_close_to_tell": 1}, "mean_difference": -0.0433, "mean_absolute_difference_as_percent_of_the_mean_size": 13.4, "mean_absolute_difference_in_changes_between_members_as_percent_of_their_mean_size": 7.5}, "HSE06-D3(BJ) against r²SCAN+rVV10": {"on_each_member's_sign": {"agree": 3, "disagree": 0}, "on_each_pair's_order": {"agree": 2, "disagree": 0, "too_close_to_tell": 1}, "mean_difference": -0.0933, "mean_absolute_difference_as_percent_of_the_mean_size": 30.9, "mean_absolute_difference_in_changes_between_members_as_percent_of_their_mean_size": 28.8}, "ωB97M-V against r²SCAN+rVV10": {"on_each_member's_sign": {"agree": 2, "disagree": 0}, "on_each_pair's_order": {"agree": 0, "disagree": 0, "too_close_to_tell": 1}, "mean_difference": 0.055, "mean_absolute_difference_as_percent_of_the_mean_size": 28.2, "mean_absolute_difference_in_changes_between_members_as_percent_of_their_mean_size": null}}}]}